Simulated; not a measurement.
{"formula": "Gd3BiSn4O14", "space_group": "R-3m", "property": "magnetic ground state among collinear orders", "method": {"name": "r²SCAN", "program": "dft", "known_error": "On compounds whose moments are Gd's in our tests, it told rightly whether a magnet has a net moment or is an antiferromagnet in 74 of 88, and gave a net moment to 14 of the 68 antiferromagnets. Its competing phases and elements may have used any of our builds. Put on one zero, their energies agreed within 0.13 meV per atom in nine of ten, but about one magnetic run in fifty ended in another state."}, "notes": ["The moments are spins alone, and a site's is that within a sphere whose radius is about 0.4 of its atom's shortest bond.", "The values with spin–orbit coupling rest on a further run, with no atom moved and the spins started along c. All the others leave it out."], "caution": "Some of these results are doubtful; see the notes after them.", "structure": {"cell": {"a": 7.447, "c": 18.151}, "sites": [["Gd", "9d", 0.5, 0, 0.5], ["Bi", "3a", 0, 0, 0], ["Sn", "3b", 0, 0, 0.5], ["Sn", "9e", 0.5, 0, 0], ["O", "6c", 0, 0, 0.1278], ["O", "18h", 0.1382, 0.8618, 0.6959], ["O", "18h", 0.1398, 0.8602, 0.445]], "relaxed_in": "r²SCAN", "starting_structure": "a guess, made by putting other elements into another crystal's structure, and relaxing or resizing it with learned potentials"}, "values": {"magnetic_order": "ferrimagnetic", "kind_of_order_is_decided_in_this_method": false, "net_moment_μB_per_formula_unit": 7.0, "magnetisation_T": 0.28, "site_moments_μB": {"Gd": [6.85, -6.85]}, "with_spin_orbit": {"sizes_of_spin_moments_μB": {"Gd": 6.82}, "net_spin_moment_μB_per_formula_unit": 6.97}, "without_it_on_the_same_k_points": {"sizes_of_spin_moments_μB": {"Gd": 6.85}, "net_spin_moment_μB_per_formula_unit": 7.0}, "list_of_orders": [{"order": "the ground state's order (spins opposed in 2/3 of the Gd–Gd pairs at 3.72 Å, 2/3 at 6.42 Å and 2/3 at 6.45 Å)", "energy_meV_per_magnetic_atom": -1.7}, {"order": "spins opposed in 2/3 of the Gd–Gd pairs at 3.72 Å, 1/3 at 6.42 Å and 2/3 at 6.45 Å", "energy_meV_per_magnetic_atom": -1.7}, {"order": "spins opposed in 2/3 of the Gd–Gd pairs at 3.72 Å, 1/3 at 6.42 Å and 1/3 at 6.45 Å", "energy_meV_per_magnetic_atom": -1.7}, {"order": "spins opposed in 2/3 of the Gd–Gd pairs at 3.72 Å, 2/3 at 6.42 Å and 1/3 at 6.45 Å", "energy_meV_per_magnetic_atom": -1.7}, {"order": "parallel spins", "energy_meV_per_magnetic_atom": 0}]}, "ground_state": {"method": "r²SCAN", "program": "dft", "energy_above_hull_meV_per_atom": 4}, "notes_on_the_results": {"notes": ["By their coarse meshes of k-points, the list's energies can be several meV off.", "The magnetic order is undecided, since the lowest states are too close to rank with confidence. One of them has opposed spins and no net moment, and the values are for another. Spins are opposed in 2/3 of the Gd–Gd pairs at 3.72 Å.", "This is the lowest state found from seven collinear starts. The list's distances and energies, per Gd, are from rougher runs with fewer k-points, on the structure relaxed from parallel spins. With the full k-points, and relaxed only where that promised a gain, this state lies 1.7 meV per Gd below parallel spins. Relaxing this order promised next to no gain, so its structure is the one to which the parallel start relaxed. The gap depends on the order: in r²SCAN and on the same k-points, another state, with opposed spins and no net moment, has a gap that is 0.05 eV wider. In the rougher runs, an opposed order at −1.7 meV per Gd has a gap in r²SCAN that is 0.15 eV wider than parallel spins'. The list leaves out further states, from −0.8 up.", "Without spin–orbit coupling, a wide gap in r²SCAN of an oxide of Bi is typically within about 10% of the measured edge of absorption."]}}